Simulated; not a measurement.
{"formula": "Rb3AsO3S", "space_group": "P2_1/m", "property": "effective masses", "method": {"name": "r²SCAN without spin–orbit coupling or phonons, as the bare bands' conductivity masses, averaged over each edge's carriers at 300 K", "program": "The DFT code and BoltzTraP2 26.3.1", "known_error": "We have no test on bands as narrow as its holes', whose masses depend strongly on the functional, and whose real carriers often hop as small polarons, while in our tests the electrons' masses of 12 semiconductors were 8% off HSE06's."}, "notes": ["A carrier's mass is the harmonic mean over directions.", "The distance to the next band is the least at one k-point, among the states within 0.1 eV of the edge.", "Coordinates of k are in the reciprocal axes of the conventional cell.", "The remaining notes are on the crystal's structure and ground state.", "The gap in r²SCAN is typically 20 to 30% too narrow, by our tests."], "values": {"electron_mass_mₑ": 0.45, "electron_masses_by_direction_mₑ": {"at 9° from [10−1]": 0.37, "along b": 0.49, "at 9° from [101]": 0.51}, "electron_density_of_states_mass_mₑ": 0.44, "effective_density_of_conduction_states_at_300_K_per_cm3": 7.3e+18, "conduction_bottom_at": "Γ", "distance_to_the_next_conduction_band_eV": 1.07, "hole_mass_mₑ": 14, "hole_masses_by_direction_mₑ": {"along b": 6.9, "at 19° from a": 20, "at 19° from the normal to the ab plane": 44}, "hole_density_of_states_mass_mₑ": 14, "effective_density_of_valence_states_at_300_K_per_cm3": 1.3e+21, "valence_top_at": "zone-boundary point k = (0, 0, 0.5)", "distance_to_the_next_valence_band_eV": 0.0}, "structure": {"cell": {"a": 6.667, "b": 6.127, "c": 9.131, "beta": 100.6}, "sites": [["Rb", "2e", 0.1778, 0.25, 0.0309], ["Rb", "2e", 0.241, 0.25, 0.5085], ["Rb", "2e", 0.7141, 0.25, 0.235], ["As", "2e", 0.8101, 0.25, 0.7097], ["O", "2e", 0.6961, 0.25, 0.5287], ["O", "4f", 0.0424, 0.5252, 0.2502], ["S", "2e", 0.5787, 0.25, 0.8528]], "relaxed_in": "r²SCAN", "starting_structure": "a guess, made by putting other elements into another crystal's structure, and relaxing or resizing it with learned potentials"}, "ground_state": {"method": "r²SCAN", "program": "dft", "energy_above_hull_meV_per_atom": 0, "magnetic_order": "none"}, "notes_on_the_results": {"notes": ["The valence band comes within 0.02 eV of its top at Γ too."]}, "run_times": {"this_property": ["r²SCAN single point with band energies, 6 runs (16 atoms, 30 k-points): from 7 s (bands at 49 k-points) to 28 s (bands at 320 k-points) on 16 vCPUs (Intel Xeon), summing to 1.7 min.", "r²SCAN single point with band energies (16 atoms, 30 k-points, bands at 1 k-point): 19 s on 4 vCPUs (Intel Xeon).", "BoltzTraP2, band interpolation and Boltzmann transport (16 atoms, 7 bands, 462 irreducible k-points): 20 s on 4 vCPUs (AMD EPYC).", "Together these used 30 vCPU-minutes."]}}